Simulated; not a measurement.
{"series": "Adsorption of SiCl4 on amorphous HfO₂, beyond DFT", "what_changes": "how the surface is ended", "about": "These values are gathered from the members' own records, and the series may have further members that aren't given here. A pair of members is compared in the methods that have both. The methods disagree on it if two put it in opposite orders, each by more than any stated margin, and it's otherwise too close to tell if one is within that margin. Signs are counted likewise. A percentage is null where the mean size is within the margin. Agreement between methods doesn't show that they're right.", "quantities": [{"quantity": "adsorption energy, in eV", "methods_and_checks": ["Plane-wave PAW DFT, with one adsorbate in a periodic slab's cell. A learned potential proposed the poses, r²SCAN+rVV10 relaxed the best, and the other functionals took its lowest structure, which they relaxed again on metals and left as it was elsewhere, so another form may be lower in them. Each value is for the lowest structure found in which the adsorbate stays whole, counted from the clean slab and the free adsorbate, and is negative for binding. A member that reacted in every start, or in effect in its lowest structure, is missing. Reactions weren't searched for and no barrier was calculated, so a member with no remark on a lower product may be only metastable too. Members can also differ in their cell, as each one's coverage shows, and unlike surfaces in their slab's thickness and in how fully they're ended. The methods beyond DFT are single points on r²SCAN+rVV10's structures. The RPA takes the whole slab and PBEsol's orbitals, and rSE adds renormalised single excitations. A CCSD(T)-corrected value is RPA+rSE's on the slab, or failing that r²SCAN+rVV10's, plus CCSD(T)'s difference from it on a capped cluster."], "members": [{"member": "amorphous HfO₂ with 6.7 F per nm²", "note": "0.8 per nm²; Cl bonded to the surface's Hf at 3.03 Å, reaching below the outermost atoms; counted from a metastable form of the clean slab; the search also met a lower product of a reaction, at -1.38 eV in r²SCAN+rVV10; in r²SCAN+rVV10 its class is unchecked against measurements; in RPA+rSE its class is unchecked against measurements", "RPA+rSE": -0.75, "RPA": -0.58, "r²SCAN+rVV10": -0.76, "rev-vdW-DF2": -0.6, "RPBE-D3": -0.64, "HSE06-D3": -0.94, "ωB97M-V": -0.83}, {"member": "amorphous HfO₂ with 6.7 OH per nm²", "note": "0.8 per nm²; Cl bonded to the surface's Hf at 2.67 Å, hydrogen-bonded; the search also met a lower product of a reaction, at -2.05 eV in r²SCAN+rVV10; in r²SCAN+rVV10 its class is unchecked against measurements; in RPA+rSE its class is unchecked against measurements", "RPA+rSE": -1.38, "RPA": -1.14, "r²SCAN+rVV10": -1.48, "rev-vdW-DF2": -1.16, "RPBE-D3": -0.89, "HSE06-D3": -1.66, "ωB97M-V": -1.53}], "agreement": {"margin": 0.05, "all methods": {"on_each_member's_sign": {"agree": 2, "disagree": 0}, "on_each_pair's_order": {"agree": 1, "disagree": 0}}, "RPA against RPA+rSE": {"on_each_member's_sign": {"agree": 2, "disagree": 0}, "on_each_pair's_order": {"agree": 1, "disagree": 0}, "mean_difference": 0.205, "mean_absolute_difference_as_percent_of_the_mean_size": 19.2, "mean_absolute_difference_in_changes_between_members_as_percent_of_their_mean_size": 11.1}, "r²SCAN+rVV10 against RPA+rSE": {"on_each_member's_sign": {"agree": 2, "disagree": 0}, "on_each_pair's_order": {"agree": 1, "disagree": 0}, "mean_difference": -0.055, "mean_absolute_difference_as_percent_of_the_mean_size": 5.2, "mean_absolute_difference_in_changes_between_members_as_percent_of_their_mean_size": 14.3}, "rev-vdW-DF2 against RPA+rSE": {"on_each_member's_sign": {"agree": 2, "disagree": 0}, "on_each_pair's_order": {"agree": 1, "disagree": 0}, "mean_difference": 0.185, "mean_absolute_difference_as_percent_of_the_mean_size": 17.4, "mean_absolute_difference_in_changes_between_members_as_percent_of_their_mean_size": 11.1}, "RPBE-D3 against RPA+rSE": {"on_each_member's_sign": {"agree": 2, "disagree": 0}, "on_each_pair's_order": {"agree": 1, "disagree": 0}, "mean_difference": 0.3, "mean_absolute_difference_as_percent_of_the_mean_size": 28.2, "mean_absolute_difference_in_changes_between_members_as_percent_of_their_mean_size": 60.3}, "HSE06-D3 against RPA+rSE": {"on_each_member's_sign": {"agree": 2, "disagree": 0}, "on_each_pair's_order": {"agree": 1, "disagree": 0}, "mean_difference": -0.235, "mean_absolute_difference_as_percent_of_the_mean_size": 22.1, "mean_absolute_difference_in_changes_between_members_as_percent_of_their_mean_size": 14.3}, "ωB97M-V against RPA+rSE": {"on_each_member's_sign": {"agree": 2, "disagree": 0}, "on_each_pair's_order": {"agree": 1, "disagree": 0}, "mean_difference": -0.115, "mean_absolute_difference_as_percent_of_the_mean_size": 10.8, "mean_absolute_difference_in_changes_between_members_as_percent_of_their_mean_size": 11.1}}}]}